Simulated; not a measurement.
{"property": "local vibrational modes of a defect", "host": "silicon", "formula": "Si", "defect": "an interstitial H paired with an interstitial O", "symbol": "H_i–O_i", "charge": "+1", "space_group_of_the_host": "Fd-3m", "series": ["Local modes of an interstitial H paired with another defect, in silicon", "Local modes of H_i–O_i in silicon, by charge", "Local modes of H_i–O_i(+1) across hosts"], "method": "Every value is calculated by DFT, and not measured, in the plane-wave PAW program VASP 6.6.1, and is in the meta-GGA r²SCAN unless it's under another method's name. The cell has 216 sites, on the lattice of r²SCAN in our DFT code, with one mean-value k-point, a cutoff of 500 eV and the PAW files H_GW, O_GW_new and Si. Its charge has a uniform background, and its forces no correction for that. Each run began with a rough one in PBEsol, from neutral atoms, whose mismatch in charge can set off a BRMIX warning there. The form and spin that it starts from were the lowest at this charge in HSE06, in a search of many sites, shapes and spins in our DFT code, on an earlier build, in which this charge is stable for some Fermi levels. That leaves out states whose carrier spreads into the host's bands. Such a search misses a lower form in about 4% of cases. r²SCAN relaxed that start, and moved each light atom (H#2 and O#1) by ±0.02 Å along three axes. The other force constants began as the perfect supercell's in r²SCAN, with guessed springs for new bonds. Those that a local mode needs were then calculated, by further moves along it, until at least 95% of it lay along calculated moves. That analysis is by our own code. To compare methods, r²SCAN, the screened hybrid HSE06 and the GGAs PBEsol and RPBE were each set to relax the defect in a cell of 64 sites with one k-point, and to move it there along the highest of those modes, up to three (only the highest of a degenerate set), allowing for a small change in their shape. All keep that one lattice. Each method's own would change its values. A stretch's anharmonic levels solve Schrödinger's equation on r²SCAN's curve along that mode alone. That leaves out its coupling to bends, rotation and the neighbours' own motion, which matters most for H between two atoms or in a strong hydrogen bond. There is no dispersion term, spin–orbit coupling, temperature or zero-point expansion of the lattice.", "lab_check": "For modes of H, r²SCAN passed a check against 43 measured lines, mostly stretches, in Si, Ge, III–V and II–VI compounds and oxides. Taking the anharmonic fundamental where one is given, it was 3.3% off on average and 12% at worst, and its changes between defects in one host were 15% off, with the right sign in all 61 that were over 3%. Ten of those stretches have only a harmonic value, which was 5% too high on average. With the same anharmonic shifts, HSE06 was about 4% off (mostly too high), PBEsol 6% (mostly too low) and RPBE 3%. For modes of heavier atoms, r²SCAN passed a check against 45 measured lines in semiconductors, with none in an oxide. It found no mode for one. Its harmonic values of the rest were 2.0% off on average and 9% at worst, and its changes between defects in one host were 8% off, with the right sign in 269 of the 270 that were over 3%. HSE06 was about 2% off, and PBEsol and RPBE 3 to 4% too low. Over both H and heavier atoms, 45 isotope shifts were 4.6% off. Most of the measured lines were read in abstracts, reviews and tables, and no mode in a gap of the host's bands was among them.", "known_error": "In four defects in silicon, a 2×2×2 k-mesh changed the local modes in this cell by at most 1.3%. But it changed the two of H beside Pt by 6% and 25%, and H beside Ag didn't converge on it, so a defect with a deep level and a soft bond can be much further off. Harder PAW files at 950 eV changed 115 defects' modes by 0.5% on average and 7% at most. Moving every atom changed three defects' by at most 0.2%. A mode near a band's edge can count as local in one cell and not in another, and one can be missed if it's weakly localised, above all in a gap, or if it lies mostly on a displaced neighbour. Under 1,000 cm⁻¹ HSE06's values, which come from its forces, are now and then rough. ", "definitions": "A local mode here lies outside the perfect crystal's phonon bands (over 1% above their top, or in a gap and 2.5% clear of them), and has at least 30% of its kinetic energy on the light atoms and their neighbours. The defect's other atoms may have modes of their own, which are given apart, and only where they were calculated and lie over 2% above the bands. The point group is that of the atoms within about 3 Å of the defect, to 0.05 Å. Modes that it makes degenerate are given as one, at their mean, since the cell's shape and its k-points can split them, and can lower the point group too. Wavenumbers are harmonic unless they're called anharmonic, and are for each element's commonest isotope. Whether a mode shows in infrared absorption or Raman scattering isn't calculated. A light atom's force constants and own wavenumbers are with every other atom held, along its three principal axes, and aren't lines of a spectrum. Its quartiles are those of the wavenumbers among which its kinetic energy along that axis is shared once all atoms move. Inside the host's bands these are rough, since they rest mostly on the perfect crystal's force constants, and are no sharp lines. A small v is a vacancy.", "structure_in_r²SCAN": {"shape": "One O lies between the sites, with 2 Si at 1.61 to 1.66 Å. One H lies between the sites, with 2 Si at 1.58 to 1.62 Å. Those two atoms are 2.39 Å apart.", "point_group": "Cs", "atoms_Å": {"O#1": "0.000 0.000 0.000", "H#2": "-1.561 1.543 0.935", "Si#3": "-0.502 0.491 1.449", "Si#4": "-2.085 2.078 -0.499", "Si#5": "1.081 -1.088 -0.625"}, "largest_force_left_eV/Å": 0.005}, "electrons_in_r²SCAN": {"net_spin_μB": 0, "least_gap_within_one_spin_at_the_k_point_eV": 0.93, "energies_of_other_net_spins_above_it_unrelaxed_with_64_sites_and_one_k_point_eV": {"2 μB": 1.17}}, "top_of_the_host's_phonon_bands_in_r²SCAN": "519 cm⁻¹, from the force constants of a perfect cell of 216 sites.", "local_modes": [{"r²SCAN_wavenumber_cm⁻¹": 1949, "degeneracy": 1, "lies": "275% above the host's phonon bands", "motion": "H#2 moves to and fro between Si#3 and Si#4, lengthening one distance as it shortens the other: an asymmetric stretch.", "shares_of_its_kinetic_energy": {"H#2": 0.98}, "moves_for_a_longest_of_1": {"H#2": "-0.60 0.59 -0.54"}, "changes_of_bonds_with_those_moves": {"H#2–Si#3": 0.99, "H#2–Si#4": -0.88}, "direction_of_H#2's_move": "3° from a ⟨111⟩ direction", "isotopes_in_r²SCAN": [{"change": "D in place of H at H#2", "wavenumber_cm⁻¹": 1389, "shift_cm⁻¹": -559.3, "ratio_of_H's_to_D's": 1.403}], "anharmonic_in_r²SCAN": {"fundamental_cm⁻¹": "not given, as the stretch pulls on the neighbours too hard for one coordinate to describe it, which makes its harmonic value rough too", "change_in_Si#3–H#2_in_Å_and_energy_in_eV": ["-0.328 1.080", "-0.164 0.221", "0.000 0.000", "0.164 0.189", "0.328 0.787", "0.492 1.941"]}, "by_method_with_64_sites_and_one_k_point_cm⁻¹": {"r²SCAN": 1933, "HSE06": 1934, "PBEsol": 1785, "RPBE": 1833}, "methods'_range_as_%_of_their_mean": 7.9}, {"r²SCAN_wavenumber_cm⁻¹": 1091, "degeneracy": 1, "lies": "110% above the host's phonon bands", "motion": "It's shared by O#1 and H#2.", "shares_of_its_kinetic_energy": {"H#2": 0.69, "O#1": 0.25, "Si#3": 0.03, "Si#5": 0.02}, "moves_for_a_longest_of_1": {"O#1": "0.08 -0.08 -0.10", "H#2": "-0.37 0.36 0.86"}, "changes_of_bonds_with_those_moves": {"H#2–Si#3": 0.23, "H#2–Si#4": 0.55, "O#1–Si#3": 0.17, "O#1–Si#5": -0.18}, "direction_of_H#2's_move": "24° from a ⟨111⟩ direction", "isotopes_in_r²SCAN": [{"change": "D in place of H at H#2", "no_value": "It then mixes with other modes, or no longer counts as local."}, {"change": "¹⁸O in place of ¹⁶O at O#1", "wavenumber_cm⁻¹": 1082, "shift_cm⁻¹": -8.6}], "by_method_with_64_sites_and_one_k_point_cm⁻¹": {"r²SCAN": 1124, "HSE06": 1132, "PBEsol": 1107, "RPBE": 1115}, "methods'_range_as_%_of_their_mean": 2.3}, {"r²SCAN_wavenumber_cm⁻¹": 1044, "degeneracy": 1, "lies": "101% above the host's phonon bands", "motion": "It's shared by O#1 and H#2.", "shares_of_its_kinetic_energy": {"O#1": 0.53, "H#2": 0.26, "Si#3": 0.15, "Si#5": 0.04}, "moves_for_a_longest_of_1": {"O#1": "0.16 -0.16 -0.27", "H#2": "0.41 -0.41 -0.81", "Si#3": "-0.06 0.06 0.12", "Si#5": "-0.05 0.05 0.03"}, "changes_of_bonds_with_those_moves": {"H#2–Si#3": -0.33, "H#2–Si#4": -0.49, "O#1–Si#3": 0.49, "O#1–Si#5": -0.39}, "direction_of_O#1's_move": "14° from a ⟨111⟩ direction", "isotopes_in_r²SCAN": [{"change": "D in place of H at H#2", "no_value": "It then mixes with other modes, or no longer counts as local."}, {"change": "¹⁸O in place of ¹⁶O at O#1", "wavenumber_cm⁻¹": 1005, "shift_cm⁻¹": -38.3}, {"change": "³⁰Si in place of ²⁸Si at Si#3", "wavenumber_cm⁻¹": 1038, "shift_cm⁻¹": -5.3}], "by_method_with_64_sites_and_one_k_point_cm⁻¹": {"r²SCAN": 1038, "HSE06": 1051, "PBEsol": 974, "RPBE": 978}, "methods'_range_as_%_of_their_mean": 7.7}, {"r²SCAN_wavenumber_cm⁻¹": 662, "degeneracy": 1, "lies": "28% above the host's phonon bands", "shares_of_its_kinetic_energy": {"Si#5": 0.41, "Si#3": 0.35, "O#1": 0.21}, "moves_for_a_longest_of_1": {"O#1": "-0.56 0.57 -0.51", "H#2": "-0.31 0.25 0.54", "Si#3": "-0.23 0.22 0.87", "Si#4": "-0.03 0.03 -0.07", "Si#5": "0.66 -0.66 -0.36"}, "changes_of_bonds_with_those_moves": {"H#2–Si#3": 0.18, "H#2–Si#4": 0.37, "O#1–Si#3": 1.03, "O#1–Si#5": 1.54}, "direction_of_O#1's_move": "3° from a ⟨111⟩ direction", "isotopes_in_r²SCAN": [{"change": "¹⁸O in place of ¹⁶O at O#1", "wavenumber_cm⁻¹": 655, "shift_cm⁻¹": -7.8}]}], "light_atoms_in_r²SCAN": [{"atom": "H#2", "neighbours_Å": {"Si#3": 1.579, "Si#4": 1.618}, "angle_between_them_°": 137, "principal_axes": [{"axis": "-0.60 0.59 -0.54", "force_constant_eV/Å²": 13.9, "own_wavenumber_cm⁻¹": 1935, "quartiles_cm⁻¹": [1950, 1950, 1950]}, {"axis": "-0.38 0.38 0.84", "force_constant_eV/Å²": 4.12, "own_wavenumber_cm⁻¹": 1054, "quartiles_cm⁻¹": [1040, 1090, 1090]}, {"axis": "0.70 0.71 0.00", "force_constant_eV/Å²": 0.71, "own_wavenumber_cm⁻¹": 437, "quartiles_cm⁻¹": [420, 440, 480]}], "harmonic_zero_point_energy_saved_by_D_meV": 61}, {"atom": "O#1", "neighbours_Å": {"Si#3": 1.61, "Si#5": 1.656}, "angle_between_them_°": 138, "principal_axes": [{"axis": "-0.50 0.50 0.71", "force_constant_eV/Å²": 52.3, "own_wavenumber_cm⁻¹": 943, "quartiles_cm⁻¹": [1040, 1040, 1040]}, {"axis": "0.49 -0.51 0.70", "force_constant_eV/Å²": 7.98, "own_wavenumber_cm⁻¹": 368, "quartiles_cm⁻¹": [150, 240, 380]}, {"axis": "0.71 0.70 0.01", "force_constant_eV/Å²": 2.16, "own_wavenumber_cm⁻¹": 191, "quartiles_cm⁻¹": [80, 180, 240]}]}], "bonds_by_method_with_64_sites_and_one_k_point_Å": {"mean from H#2 to Si#3 and Si#4": {"r²SCAN": 1.6, "HSE06": 1.602, "PBEsol": 1.628, "RPBE": 1.617}, "mean from O#1 to Si#3 and Si#5": {"r²SCAN": 1.635, "HSE06": 1.631, "PBEsol": 1.654, "RPBE": 1.657}}, "host_crystal": {"primitive_cell_Å": ["0.0000 2.7221 -2.7221", "-2.7221 -2.7221 0.0000", "0.0000 2.7221 2.7221"], "supercell_matrices": {"216 sites": [[-3, -6, -3], [-3, 0, 3], [-3, 0, -3]], "64 sites": [[-2, -4, -2], [-2, 0, 2], [-2, 0, -2]]}}, "run_times": ["r²SCAN relaxation, force constants and local modes, in VASP, in the main cell (218 atoms): 12,108 s on 32 vCPUs (Intel Xeon).", "r²SCAN relaxation and displacements, in VASP, in the small cell (66 atoms): 407 s on 16 vCPUs (Intel Xeon).", "HSE06 relaxation and displacements, in VASP, in the small cell (66 atoms): 750 s on 16 vCPUs (AMD EPYC).", "PBEsol relaxation and displacements, in VASP, in the small cell (66 atoms): 161 s on 16 vCPUs (Intel Xeon).", "RPBE relaxation and displacements, in VASP, in the small cell (66 atoms): 220 s on 16 vCPUs (AMD EPYC).", "r²SCAN single point at another spin, in VASP, in the small cell (66 atoms): 107 s on 16 vCPUs (AMD EPYC)."]}